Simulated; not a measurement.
{"subject": "The ideal tensile strength of the Σ7 (321)[-111] symmetric tilt boundary of Al (fcc), with Bi in place of Al", "series": ["Tensile strength of the Σ7 (321)[-111] symmetric tilt boundary of Al (fcc) with guests, at 3.4 atoms per nm²", "Tensile strength of grain boundaries of Al (fcc) with Bi"], "method": "Plane-wave PAW DFT in VASP 6.6.1 (our patched build, which its runs name), at 0 K, without vibrations or spin–orbit coupling. A periodic bicrystal is stretched along its boundaries' normal, with its width held at the bulk's and no shear strain, and its atoms are relaxed at each step. The strength is the highest normal stress on that path. r²SCAN, PBEsol and RPBE each have a path of their own, on their own lattice and with their own random shaking. The cell is too small for a crack or a dislocation to start locally, so this is an ideal strength, far above a real one. The cell has 52 sites, is 4.9 Å across at its narrowest, and has two equivalent boundaries about 14 Å apart. Their starting form was proposed by a search on potentials, relaxed by DFT in our DFT code, and scaled to VASP's lattice. Strains count from that clean cell's height. Each boundary has one Bi atom for every 0.30 nm², started at the site that was lowest for it in a wider cell, though another may be lower at this coverage. Whether so much would gather there isn't tested. A large guest's path starts compressed, and that of a small one on a site may start stretched. The clean boundary is pulled in the same cell, which may be wider than its smallest repeat, and so weaker. The steps are of 3% strain, until the stress has fallen by a fifth, or for three steps after its highest. A bicrystal goes on past such a fall while it has slid more than it has opened, and for up to six steps after its highest while its stress is rising again. Two more, of 1.5% and 0.75%, then start from the highest point so far, and from any earlier peak that it fell a fifth from. Each step's start is shaken by 0.02 Å, and relaxed without symmetry, by an optimiser of ours, to 0.008 eV/Å, or until its stress is 30% under the highest. So a stress that is marked as not fully relaxed shows only where we stopped, and might have fallen to nothing. No test for saddles follows, and the highest point usually lies slightly past an instability. The datasets are Al and Bi_d, the cutoff is 450 eV, and the Gaussian smearing is 0.15 eV. The bicrystal's mesh is 7×9×2. Stresses are corrected for the basis's own (Pulay) stress, which was found from the bulk's energies, and is +0.0 GPa in r²SCAN. The k-points that are listed for the lattice's runs are counted before the crystal's symmetry reduced them. The paths have no spin.", "known_errors": "In our tests, other shaking and a finer k-mesh changed 15 strengths of six boundaries by a median 2%, but one by over 10% (Cu with Bi), and moved Cu's stresses before the peak by up to 9% of its strength, and Al's by about 5%. Merely rerunning an Ir boundary that rearranges changed its strength by up to 12%. Doubling the cell's narrow side lowered the strength of Mo's Σ5 (310) by 11%, and made the Σ3 (111) of Mo and W give way sooner too, but didn't change that of NiAl's Σ5 (310). A second code, our DFT code, with the unstretched cell's height and shear relaxed, gave seven r²SCAN strengths from 5% lower to 0.5% higher. ", "lab_check": "This sort passed its lab check, of the sign of a guest's effect in metals, but with no margin. By the median of two or three boundaries, r²SCAN had the right sign for 36 of 37 pairs of guest and metal that mechanical tests find embrittled, and for 4 of 6 that they find strengthened. Three of those six changes are within 2% of zero, and it wrongly has Th weaken Ir by about 30%. Two more pairs had too few values. Most of the measurements are loose, and the strengths' sizes are unchecked.", "doubts": ["Some of these results are doubtful; see the notes after them."], "the_clean_boundary": {"strain_percent_and_stress_GPa": {"r²SCAN": [[0.0], [6.0], [9.0, 7.1], [12.0, 8.4], [15.0, 9.4], [16.5, 9.4], [17.25, 6.2, "not fully relaxed"], [18.0, 6.5, "not fully relaxed"], [21.0, 6.0, "not fully relaxed"], [24.0, 6.3, "not fully relaxed"]], "PBEsol": [[0.0], [6.0], [9.0, 6.9], [12.0, 8.2], [15.0, 9.0], [18.0, 9.4], [18.75, 9.6], [19.5, 6.3, "not fully relaxed"], [21.0, 6.5, "not fully relaxed"]], "RPBE": [[0.0], [6.0], [9.0, 6.2], [12.0, 7.1], [15.0, 7.9], [15.75, 8.1], [16.5, 7.2], [18.0, 7.5], [21.0, 6.4], [24.0, 6.5], [27.0, 5.5, "not fully relaxed"]]}, "strength_GPa": {"r²SCAN": 9.4, "PBEsol": 9.6, "RPBE": 8.1}, "r²SCAN_at_the_highest_stress": {"mean_sideways_stress_GPa": 6.3, "shear_stress_on_the_plane_GPa": 0.0}, "r²SCAN_structures": {"most_stretched_bond": {"atoms": "Al–Al", "length_A": {"at_0_percent": 2.94, "at_the_highest_stress": 4.41}, "its_nearer_atom_from_a_boundary_A": 0.7}, "roomiest_hole": {"at_0_percent": {"radius_to_the_nearest_nucleus_A": 2.2, "that_atom's_first_distance_from_a_boundary_A": 1}, "at_the_highest_stress": {"radius_to_the_nearest_nucleus_A": 2.4, "that_atom's_first_distance_from_a_boundary_A": 2}, "at_24_percent_not_fully_relaxed": {"radius_to_the_nearest_nucleus_A": 3.4, "that_atom's_first_distance_from_a_boundary_A": 1}}, "largest_sideways_slip_between_neighbours_A": {"at_the_highest_stress": 0.7, "at_24_percent_not_fully_relaxed": 2.2}}}, "the_boundary_with_Bi": {"strain_percent_and_stress_GPa": {"r²SCAN": [[0.0, -3.2], [0.0], [6.0, 2.1], [9.0, 3.9], [12.0, 4.6], [15.0, 5.9], [15.75], [16.5, 5.0], [18.0, 4.4], [21.0, 4.1, "not fully relaxed"], [24.0], [27.0], [30.0, 3.6, "not fully relaxed"]], "PBEsol": [[0.0, -2.1], [0.8], [6.0, 2.8], [9.0, 4.5], [12.0, 6.0], [15.0, 6.3], [18.0, 7.1], [21.0, 7.4], [24.0, 8.0], [25.5, 8.1], [26.25, 8.1], [27.0, 5.5, "not fully relaxed"], [30.0, 5.5, "not fully relaxed"], [33.0, 5.6, "not fully relaxed"]], "RPBE": [[0.0, -2.3], [0.3], [6.0, 2.0], [9.0, 3.6], [12.0, 4.3], [15.0, 5.2], [18.0, 6.1], [18.75, "not fully relaxed"], [19.5, 4.2, "not fully relaxed"], [21.0, 4.2, "not fully relaxed"], [24.0, 3.9, "not fully relaxed"]]}, "last_stress_before_it_first_gave_way_GPa": {"r²SCAN": 3.9, "PBEsol": 6.0, "RPBE": 3.6}, "strength_GPa": {"r²SCAN": 5.9, "PBEsol": 8.1, "RPBE": 6.1}, "r²SCAN_at_the_highest_stress": {"mean_sideways_stress_GPa": 3.7, "shear_stress_on_the_plane_GPa": 0.0}, "r²SCAN_structures": {"most_stretched_bond": {"atoms": "Al–Al", "length_A": {"at_0_percent": 3.27, "at_the_highest_stress": 5.65}, "its_nearer_atom_from_a_boundary_A": 0.5}, "roomiest_hole": {"at_0_percent": {"radius_to_the_nearest_nucleus_A": 2.2, "that_atom's_first_distance_from_a_boundary_A": 1}, "at_the_highest_stress": {"radius_to_the_nearest_nucleus_A": 2.6, "that_atom's_first_distance_from_a_boundary_A": 3}, "at_30_percent_not_fully_relaxed": {"radius_to_the_nearest_nucleus_A": 3.5, "that_atom's_first_distance_from_a_boundary_A": 1}}, "largest_sideways_slip_between_neighbours_A": {"at_the_highest_stress": 2.4, "at_30_percent_not_fully_relaxed": 3.2}}}, "result": {"strength_GPa": {"r²SCAN": 5.9, "PBEsol": 8.1, "RPBE": 6.1}, "change_from_the_clean_boundary_percent": {"r²SCAN": -37.3, "PBEsol": -14.9, "RPBE": -24.9}, "agreement": "The methods span 27% of the highest strength. In r²SCAN, PBEsol and RPBE it's weaker than the clean boundary. In r²SCAN, PBEsol and RPBE a boundary rearranged before its highest stress, so that comparison is less sure."}, "structure": {"about": "The bicrystal at its highest stress, relaxed in r²SCAN, in Cartesian Å. Its boundaries began near 0.5 and 0.0 of its height.", "cell": [[4.606, 4.308, 0.0], [-2.303, 4.308, 0.0], [0.0, 0.0, 32.886]], "atoms": ["Al 1.83 5.21 0.46", "Al 2.04 2.54 -0.17", "Al 2.55 3.74 2.77", "Al 0.31 5.29 3.35", "Al 0.25 2.47 3.88", "Al -2.04 4.03 4.40", "Al 2.57 5.57 5.04", "Al 2.56 2.80 5.62", "Al 0.25 4.33 6.15", "Al 0.25 1.56 6.71", "Al -2.06 3.10 7.26", "Al 2.54 4.64 7.84", "Al 0.24 6.16 8.41", "Al 0.24 3.40 8.96", "Al 0.24 0.62 9.51", "Al -2.06 2.15 10.07", "Al 2.54 3.68 10.63", "Al 0.24 5.23 11.22", "Al 0.23 2.45 11.75", "Al -2.07 3.98 12.31", "Al 2.53 5.49 12.87", "Al 2.51 2.73 13.49", "Al 0.24 4.28 14.09", "Al 0.17 1.51 14.58", "Al -2.12 3.05 15.05", "Al 0.48 3.42 16.91", "Al 0.26 6.09 16.28", "Al -0.25 4.89 19.21", "Al 1.99 3.34 19.79", "Al 2.05 6.16 20.33", "Al 4.34 4.60 20.84", "Al -0.27 3.06 21.48", "Al -0.26 5.83 22.06", "Al 2.05 4.30 22.59", "Al 2.05 7.07 23.15", "Al 4.36 5.53 23.70", "Al -0.24 3.99 24.28", "Al 2.06 2.47 24.85", "Al 2.07 5.23 25.40", "Al 2.06 8.01 25.95", "Al 4.37 6.48 26.51", "Al -0.23 4.95 27.07", "Al 2.07 3.40 27.66", "Al 2.07 6.18 28.19", "Al 4.37 4.65 28.75", "Al -0.22 3.14 29.31", "Al -0.21 5.90 29.93", "Al 2.07 4.34 30.53", "Al 2.13 7.12 31.02", "Al 4.42 5.58 31.49", "Bi 3.03 5.68 17.49", "Bi -0.72 2.94 1.05"]}, "notes_on_the_results": {"doubts": ["In r²SCAN, PBEsol and RPBE, the boundary with Bi gave way in part before its highest stress, so that is a rearranged structure's, and may depend much on the steps and the shaking."]}, "run_times": ["r²SCAN stresses of the perfect crystal, for its lattice, in VASP (1 atoms): 55 s on 16 vCPUs (AMD EPYC).", "PBEsol stresses of the perfect crystal, for its lattice, in VASP (1 atoms): 21 s on 16 vCPUs (AMD EPYC).", "RPBE stresses of the perfect crystal, for its lattice, in VASP (1 atoms): 25 s on 16 vCPUs (Intel Xeon).", "r²SCAN relaxation in VASP, 24 runs (52 atoms): 1,430 to 8,554 s each on 32 vCPUs (AMD EPYC, Intel Xeon).", "PBEsol relaxation in VASP, 24 runs (52 atoms): 575 to 4,877 s each on 32 vCPUs (AMD EPYC, Intel Xeon).", "RPBE relaxation in VASP, 23 runs (52 atoms): 629 to 5,936 s each on 32 vCPUs (AMD EPYC, Intel Xeon)."]}